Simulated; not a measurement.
{"formula": "Au2TiTe3", "space_group": "C2/m", "property": "band gap", "method": {"name": "HSE06, without phonons or spin–orbit coupling, but for the values that name the coupling", "program": "dft", "known_error": "In our tests on 27 semiconductors to which it gave under 1 eV, HSE06 missed the measured gap by 0.2 eV on average."}, "notes": ["HSE06's band edges were sought on its k-mesh, at points where the ground state's bands lie at or near their edges, and where its own levels pointed to a narrower gap. So a place that symmetry doesn't fix is usually taken from those bands, and is only rough.", "The change that spin–orbit coupling makes to the gap is from HSE06 made self-consistent with it.", "Coordinates of k are in the reciprocal axes of the conventional cell."], "values": {"band_gap_eV": 0.41, "gap_type": "indirect", "valence_top_at": "near k = (0, 0.17, 0)", "conduction_bottom_at": "zone-boundary point k = (0, 0, 0.5)", "least_direct_gap_eV": 0.58, "least_direct_gap_at": "zone-boundary point k = (1, 0, 0)", "band_gap_with_spin_orbit_eV": 0.39, "least_direct_gap_with_spin_orbit_eV": 0.58}, "structure": {"cell": {"a": 20.279, "b": 4.127, "c": 7.337, "beta": 94.14}, "sites": [["Au", "4i", 0.0457, 0, 0.1565], ["Au", "4i", 0.2947, 0, 0.5498], ["Ti", "4i", 0.3538, 0, 0.9318], ["Te", "4i", 0.0983, 0, 0.8307], ["Te", "4i", 0.2437, 0, 0.1884], ["Te", "4i", 0.4244, 0, 0.6203]], "relaxed_in": "r²SCAN+rVV10", "starting_structure": "a guess, made by putting other elements into another crystal's structure, and relaxing or resizing it with learned potentials"}, "ground_state": {"method": "r²SCAN+rVV10", "program": "dft", "energy_above_hull_meV_per_atom": 67, "band_gap_eV": 0.08, "band_gap_with_spin_orbit_eV": 0.08, "magnetic_order": "none"}, "notes_on_the_results": {"notes": ["The coupling changes the ground state's gap by at most a third, and on average narrows its direct gaps by under a third of the least one, so the bands are taken not to be inverted by it."]}, "run_times": {"this_property": ["HSE06 single point with band energies, 9 runs (12 atoms): from 18 s (15 k-points, bands at 5 k-points) to 57 s (64 k-points, bands at 11 k-points) on 16 vCPUs (AMD EPYC), summing to 6.0 min.", "HSE06 single point, 3 runs (12 atoms): from 12 s (15 k-points) to 40 s (64 k-points) on 16 vCPUs (AMD EPYC), summing to 78 s.", "HSE06+SOC single point with band energies, 5 runs (12 atoms, 36 k-points): from 2.5 min (bands at 3 k-points) to 3.0 min (bands at 11 k-points) on 32 vCPUs (AMD EPYC), summing to 14 min.", "Together these used 9.4 vCPU-hours."]}}